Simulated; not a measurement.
{"subject": "a clean grain boundary", "material": "HfN (rock salt)", "boundary": "Σ27 (115)[1-10] symmetric tilt boundary", "method": "Plane-wave PAW DFT in our DFT code, at 0 K, without vibrations or spin–orbit coupling. The cell is a periodic bicrystal of 60 atoms, with two equivalent boundaries about 14 Å apart. r²SCAN relaxed its atoms (to 0.01 eV/Å, from a shaken start in place of the program's test for saddles) and its third vector, with the other two held at r²SCAN's bulk lattice. The boundary's energy is the bicrystal's excess over the perfect crystal, on the same k-points in the plane. The work of separation is the energy to part one boundary into two faces in the same repeat, so it has no plastic work and no larger reconstruction. The faces are as the cut leaves them, and may keep part of the boundary. r²SCAN relaxed the faces on a coarser mesh, and their energy is on the bicrystal's. The values in PBEsol and RPBE are single points on r²SCAN's structures, scaled evenly to each method's own bulk volume. The bicrystal's mesh has 138 k-points, a Gaussian smearing of 0.15 eV is extrapolated to none, and the smooth cutoff's middle is 510 eV in r²SCAN, 480 eV in PBEsol and 480 eV in RPBE. The search for lower electronic states was on for these energies.", "search": "Potentials only proposed the structures. 480 trials, many with annealing, varied the grains' slide and the boundary's number of atoms, in repeats of up to 2 coincidence cells, at the crystal's own composition. Most ran on the learned potential NEP89, and the learned potential PET-MAD ranked the best. The first two searches, which were independent, ended on the same energy. r²SCAN relaxed 4 candidates, and this is the lowest that ended soundly, or the simplest within 0.003 J/m² plus 0.7% of it. The cut is the weakest that the potential found among 33 flat and wavy ones.", "lab_check": "Our energies of conducting compounds' boundaries have no lab check, as we found no usable measurement.", "our_tests": "These are of samples from all our crystals. Of 62 boundaries searched again, about three times as long and from other seeds, 4 fell by 3 to 5% in energy and no other by over 1%. In 30, grains 1.7 times as thick changed the energy by 1.3% on average (at most 6.5%), and the excess volume by 0.03 Å (10% of its mean). Relaxing 13 again, with no symmetry and the program's own tolerances and test for saddles, left 12 within 0.5%, while one grain of the other transformed. On six, VASP's r²SCAN was within 3% of our DFT code's in the work of separation, and in the energy within 4%, or 0.003 J/m² for a twin of 0.02.", "doubts": ["Its work of separation is an upper bound, as a larger repeat or a further search may find a weaker cut."], "geometry": {"relation": "The upper grain is the lower one turned by 180° about the boundary's normal.", "disorientation_deg": 31.6, "lower_grain's_directions": {"x": "[1-10]", "y": "[55-2]"}, "r²SCAN_lattice_constants_A": [4.525, 4.525, 4.525], "in_series": ["symmetric tilt about [1-10], at 31.6° (the tilt angle, which is 0° on (001))"]}, "boundary_energy_J_m2": {"r²SCAN": 1.75, "PBEsol": 2.155, "RPBE": 1.593}, "work_of_separation_J_m2": {"r²SCAN": 2.32, "PBEsol": 2.28, "RPBE": 1.63}, "agreement": "The methods agree on the sign of the boundary's energy, and span 32% of r²SCAN's value. The methods agree on the sign of the work of separation, and span 30% of r²SCAN's value.", "r²SCAN_plain_faces": {"about": "r²SCAN relaxed the perfect crystal's slab, 14 Å thick or more and in its smallest repeat, at the flat cut on this plane that the potential found weakest. Where the grains' planes differ, it's the mean of their two slabs. The work to those faces is the work of that cleaving less the boundary's energy.", "work_of_cleaving_the_perfect_crystal_J_m2": 4.06, "work_of_separation_to_those_faces_J_m2": 2.31}, "r²SCAN_form": {"about": "A bond joins unlike atoms within 2.83 Å, so any between like atoms go uncounted. An atom is disturbed if its nearest shells, of twelve or more atoms, lie, as a root mean square, over a tenth of the shortest bond from their places in either grain. A hole's radius is the distance from its middle to the nearest nucleus. Counts are for one boundary.", "excess_volume_A3_per_A2": 0.69, "repeat_in_coincidence_cells": 1, "repeat's_area_A2": 26.6, "the_boundary's_plane_is": "a mirror", "disturbed_atoms_per_nm2": 56.4, "net_bonds_missing_per_nm2": 15.0, "bonds_cut_in_separation_per_nm2": 15.0, "shortest_distances_A": {"bicrystal": {"Hf–Hf": 3.07, "Hf–N": 2.08, "N–N": 2.65}, "bulk": {"Hf–Hf": 3.2, "Hf–N": 2.26, "N–N": 3.2}}, "roomiest_hole's_radius_A": {"bicrystal": 2.18, "bulk": 1.96}}, "r²SCAN_sites": {"about": "The 9 most disturbed of the boundary's unlike sites, and then the bulk's.", "columns": ["element", "height_over_the_boundary_A", "in_each_repeat", "bonds", "shortest_bond_A", "mean_bond_A", "voronoi_volume_A3", "bader_charge_e"], "rows": [["Hf", 0.0, 1, 6, 2.31, 2.34, 12.9, 2.23], ["Hf", 0.0, 1, 4, 2.22, 2.24, 14.6, 1.46], ["N", 0.0, 1, 6, 2.26, 2.42, 14.1, -1.9], ["N", 1.32, 2, 5, 2.08, 2.26, 12.8, -1.82], ["Hf", 1.55, 2, 5, 2.3, 2.31, 13.9, 1.54], ["N", 2.1, 2, 6, 2.2, 2.25, 11.4, -2.04], ["Hf", 2.48, 2, 6, 2.24, 2.31, 12.2, 2.02], ["Hf", 3.32, 2, 6, 2.08, 2.23, 11.1, 2.21], ["N", 3.03, 2, 5, 2.23, 2.24, 12.9, -1.93], ["Hf", "bulk", null, 6, 2.26, 2.26, 11.6, 2.02], ["N", "bulk", null, 6, 2.26, 2.26, 11.6, -2.02]]}, "r²SCAN_other_forms": [{"repeat_in_coincidence_cells": 1, "boundary_energy_J_m2": 2.076, "excess_volume_A3_per_A2": 0.69}, {"repeat_in_coincidence_cells": 2, "boundary_energy_J_m2": 2.123, "excess_volume_A3_per_A2": 0.75}], "r²SCAN_structure": {"about": "The relaxed bicrystal, in Cartesian Å. One boundary lies at z = 13.75, and the other at about 0.", "cell": [[3.2, 0.0, 0.0], [1.6, 8.314, 0.0], [0.0, 0.0, 27.51]], "atoms": ["N 1.60 2.07 0.00", "Hf 3.20 0.47 0.00", "Hf 3.20 3.88 0.00", "N 1.60 4.89 1.32", "Hf 3.20 6.53 1.55", "N 1.60 8.08 2.10", "Hf 1.60 1.31 2.48", "N 3.20 2.79 3.03", "Hf 1.60 4.31 3.32", "N 3.20 5.86 3.80", "Hf 1.60 7.42 4.20", "N 1.60 0.64 4.66", "Hf 3.20 2.16 5.18", "N 1.60 3.70 5.56", "Hf 3.20 5.23 6.02", "N 1.60 6.79 6.38", "Hf 1.60 0.00 6.88", "N 3.20 1.52 7.37", "Hf 1.60 3.08 7.74", "N 3.20 4.61 8.20", "Hf 1.60 6.15 8.58", "N 3.20 7.67 9.09", "Hf 3.20 0.89 9.56", "N 1.60 2.45 9.96", "Hf 3.20 4.00 10.43", "N 1.60 5.53 10.73", "Hf 3.20 7.00 11.28", "N 3.20 0.23 11.65", "Hf 1.60 1.79 12.20", "N 3.20 3.43 12.43", "N 3.20 6.24 13.75", "Hf 1.60 7.84 13.75", "Hf 1.60 4.43 13.75", "N 3.20 3.43 15.08", "Hf 1.60 1.79 15.31", "N 3.20 0.23 15.86", "Hf 3.20 7.00 16.23", "N 1.60 5.53 16.78", "Hf 3.20 4.00 17.08", "N 1.60 2.45 17.55", "Hf 3.20 0.89 17.95", "N 3.20 7.67 18.42", "Hf 1.60 6.15 18.93", "N 3.20 4.61 19.31", "Hf 1.60 3.08 19.77", "N 3.20 1.52 20.14", "Hf 1.60 0.00 20.63", "N 1.60 6.79 21.13", "Hf 3.20 5.23 21.49", "N 1.60 3.70 21.95", "Hf 3.20 2.16 22.33", "N 1.60 0.64 22.85", "Hf 1.60 7.42 23.31", "N 3.20 5.86 23.71", "Hf 1.60 4.31 24.19", "N 3.20 2.79 24.48", "Hf 1.60 1.31 25.03", "N 1.60 8.08 25.41", "Hf 3.20 6.53 25.96", "N 1.60 4.89 26.19"]}, "notes_on_the_results": {"doubts": ["In r²SCAN the cleaved cell is spin-polarised."]}, "run_times": ["search for the boundary's low forms, on the learned potential NEP89 (in LAMMPS) and the learned potential PET-MAD, 2 runs: 256 to 325 s each on 16 vCPUs (AMD EPYC, Intel Xeon).", "r²SCAN relaxation of the bulk, in our DFT code (2 atoms): 20 s on 16 vCPUs (AMD EPYC).", "r²SCAN relaxation of one form of the boundary, with single points of it and of the perfect crystal, in our DFT code, 4 runs (56 to 112 atoms): 505 to 1,283 s each on 16 vCPUs (AMD EPYC 9755, Intel Xeon 6975P-C).", "r²SCAN single points of the bicrystal and the perfect crystal, in our DFT code, 2 runs (56 to 60 atoms): 628 to 4,079 s each on 16 vCPUs (AMD EPYC, Intel Xeon).", "search for the weakest cut, on the learned potential PET-MAD (60 atoms): 60 s on 16 vCPUs (AMD EPYC).", "r²SCAN relaxation and single point of the cleaved cell, in our DFT code, 2 runs (34 to 60 atoms): 1,937 to 3,889 s each on 16 vCPUs (AMD EPYC, Intel Xeon).", "PBEsol relaxation of the bulk, in our DFT code (2 atoms): 17 s on 16 vCPUs (AMD EPYC).", "PBEsol single points of the bicrystal and the perfect crystal, in our DFT code (60 atoms): 348 s on 16 vCPUs (AMD EPYC).", "PBEsol single point of the cleaved cell, in our DFT code (60 atoms): 516 s on 16 vCPUs (AMD EPYC).", "RPBE relaxation of the bulk, in our DFT code (2 atoms): 18 s on 16 vCPUs (AMD EPYC).", "RPBE single points of the bicrystal and the perfect crystal, in our DFT code (60 atoms): 1,353 s on 16 vCPUs (Intel Xeon).", "RPBE single point of the cleaved cell, in our DFT code, in which at least one calculation stopped for want of memory (60 atoms): 386 s on 16 vCPUs (AMD EPYC 9R45).", "RPBE single point of the cleaved cell, in our DFT code (60 atoms): 423 s on 32 vCPUs (Intel Xeon).", "r²SCAN single points of the bicrystal and the perfect crystal, in our DFT code (112 atoms): 2,910 s on 32 vCPUs (Intel Xeon).", "search for the perfect crystal's weakest flat cut, on the learned potential PET-MAD (34 atoms): 24 s on 8 vCPUs (AMD EPYC)."]}